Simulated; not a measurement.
{"series": "Local modes of H_i(-1) across hosts", "what_changes": "the host", "about": "These values are gathered from the members' own records, and the series may have further members that aren't given here. A pair of members is compared in the methods that have both. The methods disagree on it if two put it in opposite orders, each by more than any stated margin, and it's otherwise too close to tell if one is within that margin. Signs are counted likewise. A percentage is null where the mean size is within the margin. Agreement between methods doesn't show that they're right.", "quantities": [{"quantity": "the harmonic wavenumber of the highest local vibrational mode of the defect's light atoms and their neighbours, in cm⁻¹", "methods_and_checks": ["Plane-wave PAW DFT in VASP, by finite displacements, in cells of 64 to 224 sites. Each method relaxes the defect itself, on one fixed lattice. A mode counts as local only outside the host's phonon bands, so a defect with none may still vibrate faster than one whose mode lies in a gap between them. Another method's value is for the mode that is highest in r²SCAN, though it may not be that method's own highest. It's r²SCAN's value times their ratio, which may be from a smaller cell or fewer k-points. A small v is a vacancy. For modes of H, r²SCAN passed a check against 43 measured lines, mostly stretches, in Si, Ge, III–V and II–VI compounds and oxides. Taking the anharmonic fundamental where one is given, it was 3.3% off on average and 12% at worst, and its changes between defects in one host were 15% off, with the right sign in all 61 that were over 3%. Ten of those stretches have only a harmonic value, which was 5% too high on average. With the same anharmonic shifts, HSE06 was about 4% off (mostly too high), PBEsol 6% (mostly too low) and RPBE 3%."], "members": [{"member": "3C-SiC", "note": "In r²SCAN it lies 50% above the host's phonon bands. The light atom with the largest share is H (94%), which is nearest to Si at 1.81 Å and Si at 1.81 Å.", "r²SCAN": 1445.0, "HSE06": 1460.0, "PBEsol": 1396.0, "RPBE": 1409.0}, {"member": "4H-SiC", "note": "In r²SCAN it lies 56% above the host's phonon bands. The light atom with the largest share is H (94%), which is nearest to Si at 1.79 Å and Si at 1.81 Å.", "r²SCAN": 1494.0, "HSE06": 1500.0, "PBEsol": 1451.0, "RPBE": 1465.0}, {"member": "Hf₀.₅Zr₀.₅O₂ in hafnia's polar orthorhombic form, with Hf and Zr in alternate (001) planes", "note": "In r²SCAN it lies 100% above the host's phonon bands. The light atom with the largest share is H (98%), which is nearest to Zr at 1.94 Å and Hf at 2.01 Å.", "r²SCAN": 1564.0, "HSE06": 1563.0, "PBEsol": 1503.0, "RPBE": 1553.0}, {"member": "SiGe, ordered as zinc blende (the real alloy is random)", "note": "In r²SCAN it lies 245% above the host's phonon bands. The light atom with the largest share is H (98%), which is nearest to Si at 1.61 Å.", "r²SCAN": 1434.0, "HSE06": 1390.0, "PBEsol": 1268.0, "RPBE": 1333.0}, {"member": "bixbyite Sc₂O₃", "note": "In r²SCAN it lies 78% above the host's phonon bands. The light atom with the largest share is H (97%), which is nearest to Sc at 2.10 Å and Sc at 2.10 Å.", "r²SCAN": 1249.0, "HSE06": 1268.0, "PBEsol": 1187.0, "RPBE": 1220.0}, {"member": "bixbyite Y₂O₃", "note": "In r²SCAN it lies 83% above the host's phonon bands. The light atom with the largest share is H (98%), which is nearest to Y at 2.30 Å and Y at 2.30 Å.", "r²SCAN": 1135.0, "HSE06": 1132.0, "PBEsol": 1084.0, "RPBE": 1109.0}, {"member": "bulk 2H-MoS₂", "note": "In r²SCAN it lies 280% above the host's phonon bands. The light atom with the largest share is H (98%), which is nearest to S at 1.43 Å.", "r²SCAN": 1809.0, "HSE06": 1987.0, "PBEsol": 1468.0, "RPBE": 1645.0}, {"member": "bulk 2H-WS₂", "note": "In r²SCAN it lies 238% above the host's phonon bands. The light atom with the largest share is H (98%), which is nearest to S at 1.48 Å.", "r²SCAN": 1520.0, "HSE06": 1691.0, "PBEsol": 1120.0, "RPBE": 1336.0}, {"member": "bulk hexagonal BN", "note": "In r²SCAN it lies 66% above the host's phonon bands. The light atom with the largest share is H (94%), which is nearest to B at 1.21 Å.", "r²SCAN": 2554.0, "HSE06": 2594.0, "PBEsol": 2464.0, "RPBE": 2550.0}, {"member": "cubic BN", "note": "In r²SCAN it lies 101% above the host's phonon bands. The light atom with the largest share is H (96%), which is nearest to B at 1.18 Å.", "r²SCAN": 2635.0, "HSE06": 2705.0, "PBEsol": 2319.0, "RPBE": 2416.0}, {"member": "diamond", "note": "In r²SCAN it lies 80% above the host's phonon bands. The light atom with the largest share is H (97%), which is nearest to C at 1.16 Å and C at 1.16 Å.", "r²SCAN": 2423.0, "HSE06": 2333.0, "PBEsol": 2496.0, "RPBE": 2451.0}, {"member": "fluorite CaF₂", "note": "In r²SCAN it lies 118% above the host's phonon bands. The light atom with the largest share is H (95%), which is nearest to F at 2.49 Å and F at 2.49 Å.", "r²SCAN": 959.0, "HSE06": 961.0, "PBEsol": 906.0, "RPBE": 934.0}, {"member": "germanium", "note": "In r²SCAN it lies 381% above the host's phonon bands. The light atom with the largest share is H (99%), which is nearest to Ge at 1.67 Å.", "r²SCAN": 1428.0, "HSE06": 1366.0, "PBEsol": 1258.0, "RPBE": 1310.0}, {"member": "hafnon, HfSiO₄", "note": "In r²SCAN it lies 97% above the host's phonon bands. The light atom with the largest share is H (97%), which is nearest to Si at 1.60 Å and Si at 1.60 Å.", "r²SCAN": 2201.0, "HSE06": 2207.0, "PBEsol": 2182.0, "RPBE": 2189.0}, {"member": "hexagonal La₂O₃", "note": "In r²SCAN it lies 79% above the host's phonon bands. The light atom with the largest share is H (94%), which is nearest to O at 2.56 Å and O at 2.56 Å.", "r²SCAN": 989.0, "HSE06": 1023.0, "PBEsol": 949.0, "RPBE": 960.0}, {"member": "monoclinic HfO₂", "note": "In r²SCAN it lies 87% above the host's phonon bands. The light atom with the largest share is H (98%), which is nearest to Hf at 1.97 Å and Hf at 1.99 Å.", "r²SCAN": 1538.0, "HSE06": 1510.0, "RPBE": 1528.0}, {"member": "monoclinic ZrO₂", "note": "In r²SCAN it lies 79% above the host's phonon bands. The light atom with the largest share is H (98%), which is nearest to Zr at 2.00 Å and Zr at 2.01 Å.", "r²SCAN": 1446.0, "HSE06": 1435.0, "RPBE": 1430.0}, {"member": "orthorhombic Si₂N₂O", "note": "In r²SCAN it lies 65% above the host's phonon bands. The light atom with the largest share is H (97%), which is nearest to Si at 1.52 Å.", "r²SCAN": 1989.0, "HSE06": 1996.0, "PBEsol": 1923.0, "RPBE": 2007.0}, {"member": "polar orthorhombic HfO₂", "note": "In r²SCAN it lies 103% above the host's phonon bands. The light atom with the largest share is H (98%), which is nearest to Hf at 1.94 Å and Hf at 2.00 Å.", "r²SCAN": 1596.0, "HSE06": 1588.0, "PBEsol": 1528.0, "RPBE": 1581.0}, {"member": "rhombohedral LaAlO₃", "note": "In r²SCAN it lies 168% above the host's phonon bands. The light atom with the largest share is H (99%), which is nearest to La at 1.94 Å and La at 1.94 Å.", "r²SCAN": 2053.0, "HSE06": 2063.0, "PBEsol": 1992.0, "RPBE": 2023.0}, {"member": "rock-salt MgO", "note": "In r²SCAN it lies 147% above the host's phonon bands. The light atom with the largest share is H (97%), which is nearest to Mg at 1.76 Å and Mg at 1.76 Å.", "r²SCAN": 1737.0, "HSE06": 1716.0, "PBEsol": 1679.0, "RPBE": 1713.0}, {"member": "silicon", "note": "In r²SCAN it lies 114% above the host's phonon bands. The light atom with the largest share is H (98%), which is nearest to Si at 1.68 Å. It's sensitive to the cell's size.", "r²SCAN": 1109.0, "PBEsol": 927.0, "RPBE": 987.0}, {"member": "wurtzite AlN", "note": "In r²SCAN it lies 90% above the host's phonon bands. The light atom with the largest share is H (97%), which is nearest to Al at 1.74 Å and Al at 1.75 Å.", "r²SCAN": 1710.0, "HSE06": 1688.0, "PBEsol": 1641.0, "RPBE": 1661.0}, {"member": "wurtzite BeO", "note": "In r²SCAN it lies 90% above the host's phonon bands. The light atom with the largest share is H (97%), which is nearest to Be at 1.43 Å and Be at 1.43 Å.", "r²SCAN": 2070.0, "HSE06": 2062.0, "PBEsol": 2004.0, "RPBE": 2033.0}, {"member": "wurtzite GaN", "note": "In r²SCAN it lies 97% above the host's phonon bands. The light atom with the largest share is H (96%), which is nearest to Ga at 1.82 Å and Ga at 1.82 Å.", "r²SCAN": 1462.0, "HSE06": 1465.0, "PBEsol": 1399.0, "RPBE": 1419.0}, {"member": "zinc-blende AlAs", "note": "In r²SCAN it lies 180% above the host's phonon bands. The light atom with the largest share is H (99%), which is nearest to Al at 1.85 Å and Al at 1.85 Å.", "r²SCAN": 1129.0, "HSE06": 1091.0, "PBEsol": 1064.0, "RPBE": 1092.0}, {"member": "zinc-blende BAs", "note": "In r²SCAN it lies 230% above the host's phonon bands. The light atom with the largest share is H (94%), which is nearest to B at 1.20 Å.", "r²SCAN": 2417.0, "HSE06": 2448.0, "PBEsol": 2200.0, "RPBE": 2264.0}, {"member": "zinc-blende CdTe", "note": "In r²SCAN it lies 610% above the host's phonon bands. The light atom with the largest share is H (100%), which is nearest to Cd at 1.95 Å and Cd at 1.96 Å.", "r²SCAN": 1125.0, "HSE06": 1124.0, "PBEsol": 1126.0, "RPBE": 1069.0}, {"member": "zinc-blende GaAs", "note": "In r²SCAN it lies 430% above the host's phonon bands. The light atom with the largest share is H (99%), which is nearest to Ga at 1.66 Å.", "r²SCAN": 1512.0, "HSE06": 1474.0, "PBEsol": 1399.0, "RPBE": 1424.0}, {"member": "zinc-blende GaP", "note": "In r²SCAN it lies 233% above the host's phonon bands. The light atom with the largest share is H (99%), which is nearest to Ga at 1.72 Å.", "r²SCAN": 1323.0, "HSE06": 1288.0, "PBEsol": 1186.0, "RPBE": 1222.0}, {"member": "zinc-blende ZnS", "note": "In r²SCAN it lies 265% above the host's phonon bands. The light atom with the largest share is H (99%), which is nearest to Zn at 1.78 Å and Zn at 1.78 Å.", "r²SCAN": 1282.0, "HSE06": 1257.0, "PBEsol": 1212.0, "RPBE": 1209.0}, {"member": "zinc-blende ZnSe", "note": "In r²SCAN it lies 438% above the host's phonon bands. The light atom with the largest share is H (100%), which is nearest to Zn at 1.74 Å and Zn at 1.74 Å. Its form may be metastable in r²SCAN.", "r²SCAN": 1338.0, "HSE06": 1309.0, "PBEsol": 1273.0, "RPBE": 1241.0}, {"member": "zinc-blende ZnTe", "note": "In r²SCAN it lies 576% above the host's phonon bands. The light atom with the largest share is H (100%), which is nearest to Zn at 1.71 Å and Zn at 1.72 Å.", "r²SCAN": 1375.0, "HSE06": 1339.0, "PBEsol": 1323.0, "RPBE": 1283.0}, {"member": "zircon, ZrSiO₄", "note": "In r²SCAN it lies 95% above the host's phonon bands. The light atom with the largest share is H (97%), which is nearest to Si at 1.61 Å and Si at 1.61 Å.", "r²SCAN": 2148.0, "HSE06": 2156.0, "PBEsol": 2125.0, "RPBE": 2139.0}, {"member": "α-Al₂O₃", "note": "In r²SCAN it lies 151% above the host's phonon bands. The light atom with the largest share is H (98%), which is nearest to Al at 1.65 Å and Al at 1.65 Å.", "r²SCAN": 2198.0, "HSE06": 2185.0, "PBEsol": 2121.0, "RPBE": 2151.0}, {"member": "α-quartz SiO₂", "note": "In r²SCAN it lies 67% above the host's phonon bands. The light atom with the largest share is H (97%), which is nearest to Si at 1.51 Å.", "r²SCAN": 2044.0, "HSE06": 2055.0, "PBEsol": 1978.0, "RPBE": 2057.0}, {"member": "β-Si₃N₄", "note": "In r²SCAN it lies 85% above the host's phonon bands. The light atom with the largest share is H (97%), which is nearest to Si at 1.59 Å and Si at 1.59 Å.", "r²SCAN": 2077.0, "HSE06": 2069.0, "PBEsol": 2008.0, "RPBE": 2026.0}, {"member": "θ-Al₂O₃", "note": "In r²SCAN it lies 116% above the host's phonon bands. The light atom with the largest share is H (98%), which is nearest to Al at 1.61 Å and Al at 1.61 Å.", "r²SCAN": 2064.0, "HSE06": 2032.0, "PBEsol": 1978.0, "RPBE": 2036.0}], "agreement": {"margin": 10.0, "all methods": {"on_each_member's_sign": {"agree": 38, "disagree": 0}, "on_each_pair's_order": {"agree": 645, "disagree": 39, "too_close_to_tell": 19}}, "RPBE against r²SCAN": {"on_each_member's_sign": {"agree": 38, "disagree": 0}, "on_each_pair's_order": {"agree": 670, "disagree": 14, "too_close_to_tell": 19}, "mean_difference": -55.4, "mean_absolute_difference_as_percent_of_the_mean_size": 3.5, "mean_absolute_difference_in_changes_between_members_as_percent_of_their_mean_size": 11.8}, "HSE06 against r²SCAN": {"on_each_member's_sign": {"agree": 37, "disagree": 0}, "on_each_pair's_order": {"agree": 640, "disagree": 7, "too_close_to_tell": 19}, "mean_difference": 1.57, "mean_absolute_difference_as_percent_of_the_mean_size": 1.9, "mean_absolute_difference_in_changes_between_members_as_percent_of_their_mean_size": 9.5}, "PBEsol against r²SCAN": {"on_each_member's_sign": {"agree": 36, "disagree": 0}, "on_each_pair's_order": {"agree": 588, "disagree": 24, "too_close_to_tell": 18}, "mean_difference": -96.1, "mean_absolute_difference_as_percent_of_the_mean_size": 6.0, "mean_absolute_difference_in_changes_between_members_as_percent_of_their_mean_size": 16.8}}}]}